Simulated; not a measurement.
{"formula": "Ba7Pd(BO3)6", "space_group": "R-3", "property": "elastic stiffness", "method": {"name": "r²SCAN, from the stresses under strains of about 1% with the atoms relaxed, at 0 K", "program": "dft", "known_error": "In our tests of r²SCAN on semiconductors and insulators without moments, the bulk modulus was typically 6% from the measured one (167 crystals), and the shear modulus 4%, mostly too high (57)."}, "notes": ["The constants are the independent ones, in Voigt's notation, with x along a and y in the plane of a and b.", "The first three moduli are a polycrystal's, as Hill's means of Reuss's and Voigt's bounds, and they give the sound speeds and the Debye temperature. The hydrostatic bulk modulus is a single crystal's, in the limit of zero pressure. The minimum conductivity is Cahill's estimate of what vibrations alone would carry in the same solid fully disordered, at high temperature, and isn't the crystal's.", "An elastically stable crystal can still have unstable vibrations.", "The remaining notes are on the crystal's structure and ground state.", "In our tests on compounds of Rh, Ir, Pd, Pt or Au with oxygen or a halogen, the gap in r²SCAN was typically 30 to 50% narrower than HSE06's, which may itself be too wide."], "structure": {"cell": {"a": 13.068, "c": 9.537}, "sites": [["Ba", "3a", 0, 0, 0], ["Ba", "18f", 0.0365, 0.4678, 0.2994], ["Pd", "3b", 0, 0, 0.5], ["B", "18f", 0.057, 0.1881, 0.2545], ["O", "18f", 0.0096, 0.254, 0.2056], ["O", "18f", 0.0278, 0.1485, 0.3949], ["O", "18f", 0.0345, 0.866, 0.179]], "relaxed_in": "r²SCAN", "starting_structure": "a guess, made by putting other elements into another crystal's structure, and relaxing or resizing it with learned potentials"}, "values": {"bulk_modulus_GPa": 70.7, "shear_modulus_GPa": 30.6, "young_modulus_GPa": 80.3, "poisson_ratio": 0.31, "elastically_stable": true, "elastic_constants_GPa": {"C11": 100, "C12": 38.6, "C13": 60.4, "C33": 138, "C44": 32.0, "C14": -0.4, "C15": 1.3}, "density_g_per_cm3": 5.02, "hydrostatic_bulk_modulus_GPa": 68.5, "bulk_modulus_bounds_GPa": [68.5, 73.0], "shear_modulus_bounds_GPa": [30.4, 30.9], "universal_anisotropy_index": 0.15, "bulk_over_shear_modulus": 2.31, "young_moduli_along_x_y_z_GPa": [71.7, 71.7, 85.1], "linear_compressibilities_along_x_y_z_per_TPa": [6.53, 6.53, 1.53], "longitudinal_sound_speed_km_per_s": 4.72, "transverse_sound_speed_km_per_s": 2.47, "mean_sound_speed_km_per_s": 2.76, "debye_temperature_K": 336, "minimum_lattice_thermal_conductivity_W_per_m_K": 0.9}, "ground_state": {"method": "r²SCAN", "program": "dft", "energy_above_hull_meV_per_atom": 0, "magnetic_order": "none"}, "run_times": {"this_property": ["r²SCAN relaxation in a fixed cell for the elastic constants, 5 runs (32 atoms, 54 k-points): from 16 s (4 steps) to 51 s (6 steps) on 16 vCPUs (AMD EPYC), summing to 3.3 min."]}}